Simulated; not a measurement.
{"material": "P-62m TaN(10-11) on Fm-3m HfO₂(110)", "family": "metals on semiconductors and insulators", "design": {"substrate": "HfO2 Fm-3m", "film": "TaN", "fit": 1}, "method": "One abrupt interface between two stoichiometric slabs in vacuum, at 0 K, with the film strained to the substrate. Indices are on the axes of each space group's standard setting. Each crystal was relaxed beforehand in r²SCAN+rVV10 in VASP. The learned potential PET-MAD ranked its faces and endings, and with D3 chose the arrangement, and but for magnetic metals and some other magnets set the film's thinning and inner displacements and each slab's far face, which DFT holds as they are. r²SCAN+rVV10 in our DFT code (PAW, 480 eV, dipole correction) relaxed up to 6 Å on each side of the interface, and the same atoms of each slab alone, for up to three pairs of endings. The values are those of the pair with the highest work of separation less the cost of its two cuts, which is the potential's less what the bare slabs gain in DFT. Band edges are those of the unstrained bulk crystals in HSE06, plus any spin–orbit shift from r²SCAN in VASP, lined up by the atoms' potentials in each slab's middle, and followed to the interface along any field there.", "check_against_measurements": {"summary": "The barriers were compared with published measurements on 249 pairs, whatever face was measured and with a pair's two barriers related by its measured gap, and were 0.45 eV off for electrons and 0.53 for holes (root mean square), with the largest misses on wide gaps. Their differences between two substrates under one metal beat predicting none, though for electrons only narrowly without the gaps of over 5 eV, but those between two metals on one substrate didn't: they were 0.44 eV off against 0.38, though 70% of those measured at 0.2 eV or more had the right sign. The works were compared with those of 62 pairs, mostly from liquid drops on ceramics or glass and then raised by 28% (the median by which the solid metals' calculated surface energies exceed their liquids' measured surface tensions), and were 0.76 J/m² too high on average, most of all on nitrides, SiC and diamond, and their differences were worse than predicting none (1.04 against 0.54 J/m²). The dipole is unchecked. Where two metals' barriers were calculated to differ by 0.65 eV or more, the measured difference was typically a third of that, so a ranking of metals is the calculation's, and may not hold in real contacts. The 25 electron barriers that were calculated at 0.6 eV or less, with 1.5 eV or more for holes, were 0.5 eV too low on average. About a fifth of the library was added after this comparison: most of its magnets, ordered alloys and semimetals, every crystal of over 24 atoms, and those with Pr, Nd or a noble gas. Eleven electron barriers with those metals, seven of them Cr's, were then 0.77 eV off, or 0.43 without Cr on BN, which was 2.2 eV too low. Three more were stopped unfinished.", "properties": {"electron barrier": {"bar": "missed, with an error in a change of substrate of 0.63 eV, against a bar of 0.40 and 1.31 for predicting no change", "least_change_taken_as_resolved": "0.65 eV"}, "hole barrier": {"bar": "missed, with an error in a change of substrate of 0.80 eV, against a bar of 0.40 and 1.71 for predicting no change", "least_change_taken_as_resolved": "0.8 eV"}}, "failed": {"a barrier's change between two metals on one substrate": "an error of 0.44 eV, against a bar of 0.40 and 0.38 for predicting no change", "work of separation": "an error in a change of 1.04 J/m², against a bar of 0.45 and 0.54 for predicting no change"}}, "known_limit": "Against measurements of liquid metals on crystals with a gap, this method's works of separation did worse than predicting no change. They are those of ideal, clean faces, and can be many times the measured ones, above all on diamond, SiC and nitrides. Our DFT code often warns that a k-mesh, which is shifted off Γ, lacks the crystal's symmetry. For 107 bulk crystals with that warning, the HSE06 gaps were within 0.1 eV of VASP's. Its effect on the slabs is untested.", "warnings": ["Nothing tests how far the two crystals would react in time, or whether this interface could be grown. Other faces, endings or oxygen contents can give very different values."], "caution": "Some of these results are doubtful; see the notes after them.", "substrate": {"formula": "HfO2", "space_group": "Fm-3m", "lattice_lengths_A": [5.038, 5.038, 5.038], "face": "(110)", "cells_in_the_ending": 1, "outer_planes_before_relaxing": "HfO₂, HfO₂ at 1.8 Å", "on_the_relaxed_bare_face": "each element's outermost atom lies at a depth of 0.0 Å for O and 0.3 Å for Hf", "hse06_gap_eV": 5.43, "r2scan_rvv10_gap_without_spin_orbit_coupling_eV": 4.29, "spin_orbit_coupling_included": true, "bare_ionisation_energy_eV": 6.61, "bare_electron_affinity_eV": 1.18}, "film": {"formula": "TaN", "space_group": "P-62m", "lattice_lengths_A": [5.193, 5.193, 2.905], "face": "(10-11)", "cells_in_the_ending": 1, "outer_planes_before_relaxing": "N, Ta at 0.6 Å, TaN at 1.0 Å, Ta at 1.4 Å", "on_the_relaxed_bare_face": "each element's outermost atom lies at a depth of 0.0 Å for N and 0.6 Å for Ta", "note": "The lattice lengths are the unstrained crystal's, and the bare levels the strained film's.", "bare_work_function_eV": 4.12}, "fit": "2 cells of TaN(10-11) on 3 of HfO₂(110), with [1-210] along [001], in 53.8 Å² and 159 atoms; the film is strained by −0.2% and −3.0% in the plane and +1.1% along its normal", "values": {"electron_barrier_eV": 1.55, "hole_barrier_eV": 3.88, "work_of_separation_J_per_m2": 2.01, "shortest_distance_across_A": 1.89, "interface_dipole_eV": 1.39}, "standard_errors": {}, "definitions": {"electron_barrier_eV": "The substrate's conduction edge less the Fermi level.", "hole_barrier_eV": "The Fermi level less the substrate's valence edge.", "work_of_separation_J_per_m2": "The energy to part the interface into two relaxed slabs, with the film still strained.", "shortest_distance_across_A": "The shortest distance between an atom of the substrate and one of the film.", "interface_dipole_eV": "How far joining raises the film's levels against the substrate's, from where a common vacuum level puts them."}, "search": ["the learned potential PET-MAD, with D3's dispersion, relaxed 32 placings, and has a work of separation of 2.23 J/m² for this one", "HfO₂ ends, before relaxing and in one cell of its face, in HfO₂, HfO₂ at 1.8 Å", "TaN ends, before relaxing and in one cell of its face, in N, Ta at 0.6 Å, TaN at 1.0 Å, Ta at 1.4 Å"], "other_endings": [], "bonding": "shortest distance across 1.89 Å (Ta–O, the film's atom first); contacts within 1.17 times their covalent radii and 0.7 Å of both atoms' shortest: Ta–O 5.6 per nm² at 1.89–2.19 Å, N–Hf 3.7 per nm² at 2.14–2.50 Å, Ta–Hf 1.9 per nm² at 3.12 Å", "structure": {"cell_A": [[0.0, 5.038, 0.0], [-10.687, 0.0, 0.0], [0.0, 0.0, 44.8]], "symbols": "Hf O O Hf O O Hf O O Hf O O Hf O O Hf O O Hf O O Hf O O Hf O O Hf O O Hf O O Hf O O Hf O O Hf O O Hf O O Hf O O Hf O O Hf O O Hf O O Hf O O Hf O O Hf O O Hf O O Hf O O Hf O O Hf O O Hf O O Hf O O Hf O O Hf O O Hf O O Hf O O Hf O O N Ta Ta N Ta N N Ta Ta N Ta N N Ta Ta N Ta N N Ta Ta N Ta N N Ta Ta N Ta N N Ta Ta N Ta N N Ta Ta N Ta N N Ta Ta N Ta N N Ta Ta N Ta N N Ta Ta N Ta N", "substrate_atoms": 99, "positions_from_the_learned_potential_A": [[-3.56, 5.03, 6.9], [-5.34, 1.21, 6.65], [-5.34, 3.82, 6.64], [-5.34, 2.52, 8.3], [-3.56, 3.76, 8.47], [-7.12, 1.26, 8.47], [-7.13, 0.0, 10.32], [-5.34, 1.26, 10.25], [-5.34, 3.78, 10.25], [-5.34, 2.52, 12.04], [-7.12, 3.78, 12.04], [-3.56, 1.26, 12.04], [-7.12, 0.0, 13.82], [-5.34, 1.26, 13.82], [-5.34, 3.78, 13.82], [-5.34, 2.52, 15.6], [-7.12, 3.78, 15.6], [-7.12, 1.26, 15.6], [-7.12, 0.0, 17.38], [-5.34, 1.26, 17.38], [-5.34, 3.78, 17.38], [-5.34, 2.52, 19.16], [-7.12, 3.78, 19.16], [-7.12, 1.26, 19.16], [-7.11, 4.98, 20.89], [-5.42, 1.26, 21.07], [-5.35, 3.77, 20.84], [-5.35, 2.59, 22.68], [-6.62, 4.25, 22.9], [-7.32, 1.71, 22.94], [-7.15, 0.35, 24.49], [-5.33, 1.36, 24.34], [-4.57, 3.88, 25.21], [-10.69, 5.03, 6.9], [-1.78, 1.21, 6.65], [-1.78, 3.82, 6.64], [-1.78, 2.52, 8.3], [-10.69, 3.76, 8.47], [-3.56, 1.26, 8.47], [-3.56, 0.0, 10.32], [-1.78, 1.26, 10.25], [-1.78, 3.78, 10.25], [-1.78, 2.52, 12.04], [-3.56, 3.78, 12.04], [-0.0, 1.26, 12.04], [-3.56, 0.0, 13.82], [-1.78, 1.26, 13.82], [-1.78, 3.78, 13.82], [-1.78, 2.52, 15.6], [-3.56, 3.78, 15.6], [-3.56, 1.26, 15.6], [-3.56, 0.0, 17.38], [-1.78, 1.26, 17.38], [-1.78, 3.78, 17.38], [-1.78, 2.52, 19.16], [-3.56, 3.78, 19.16], [-3.56, 1.26, 19.16], [-3.55, 0.02, 20.89], [-1.68, 1.18, 20.95], [-1.86, 3.7, 21.01], [-1.82, 2.78, 22.89], [-3.74, 3.97, 22.73], [-3.44, 1.48, 22.6], [-3.55, 0.3, 24.31], [-2.47, 1.85, 25.08], [-1.78, 4.33, 24.24], [-7.12, 5.03, 6.9], [-8.91, 1.21, 6.65], [-8.91, 3.82, 6.64], [-8.9, 2.52, 8.3], [-7.12, 3.76, 8.47], [-10.69, 1.26, 8.47], [-0.0, 0.0, 10.32], [-8.91, 1.26, 10.25], [-8.91, 3.78, 10.25], [-8.91, 2.52, 12.04], [0.0, 3.78, 12.04], [-7.12, 1.26, 12.04], [0.0, 0.0, 13.82], [-8.91, 1.26, 13.82], [-8.91, 3.78, 13.82], [-8.91, 2.52, 15.6], [0.0, 3.78, 15.6], [0.0, 1.26, 15.6], [0.0, 0.0, 17.38], [-8.91, 1.26, 17.38], [-8.91, 3.78, 17.38], [-8.91, 2.52, 19.16], [0.0, 3.78, 19.16], [0.0, 1.26, 19.16], [-0.06, 5.01, 20.84], [-9.03, 1.09, 21.12], [-8.74, 3.59, 21.05], [-9.14, 2.52, 22.79], [-10.67, 3.93, 22.66], [-0.17, 1.47, 23.29], [-10.54, 4.84, 24.66], [-9.01, 1.26, 25.16], [-8.75, 3.9, 24.35], [-8.53, 2.83, 38.16], [-10.17, 1.92, 37.54], [-1.69, 4.44, 37.25], [-1.53, 2.46, 37.34], [-8.88, 4.43, 36.85], [-0.12, 0.33, 36.28], [-9.98, 2.86, 35.75], [-1.11, 1.9, 35.2], [-8.46, 1.91, 34.81], [-8.48, 4.94, 34.79], [-10.52, 4.42, 34.38], [-1.65, 0.35, 33.81], [-0.83, 2.87, 33.29], [-8.0, 4.42, 32.73], [-10.03, 1.91, 32.31], [-10.05, 4.95, 32.32], [-1.4, 4.41, 31.89], [-8.55, 2.89, 31.36], [-2.37, 2.84, 30.78], [-9.57, 4.44, 30.27], [-0.87, 1.94, 29.81], [-0.93, 4.99, 29.86], [-8.3, 1.91, 29.47], [-10.07, 2.94, 28.87], [-9.31, 0.38, 28.38], [-0.5, 4.53, 27.78], [-2.22, 1.96, 27.02], [-7.82, 2.42, 27.43], [-9.81, 1.9, 26.93], [-0.45, 3.19, 26.26], [-3.19, 0.31, 38.16], [-4.82, 4.44, 37.54], [-7.03, 1.92, 37.25], [-6.87, 4.97, 37.34], [-3.53, 1.92, 36.85], [-5.47, 2.85, 36.28], [-4.64, 0.34, 35.75], [-6.45, 4.41, 35.2], [-3.11, 4.42, 34.81], [-3.14, 2.42, 34.79], [-5.18, 1.9, 34.38], [-6.99, 2.87, 33.81], [-6.17, 0.35, 33.29], [-2.65, 1.9, 32.73], [-4.69, 4.43, 32.31], [-4.71, 2.43, 32.32], [-6.73, 1.9, 31.91], [-3.21, 0.33, 31.33], [-7.75, 0.36, 30.85], [-4.19, 1.86, 30.22], [-6.26, 4.41, 29.87], [-6.22, 2.4, 29.87], [-2.94, 4.39, 29.37], [-4.75, 0.31, 28.9], [-3.83, 2.71, 28.17], [-5.88, 1.81, 27.85], [-7.77, 4.35, 27.62], [-2.54, 5.04, 27.32], [-4.71, 4.29, 27.05], [-6.46, 0.25, 26.52]], "relaxed_positions_A": [[-3.56, 5.03, 6.9], [-5.34, 1.21, 6.65], [-5.34, 3.82, 6.64], [-5.34, 2.52, 8.3], [-3.56, 3.76, 8.47], [-7.12, 1.26, 8.47], [-7.13, 0.0, 10.32], [-5.34, 1.26, 10.25], [-5.34, 3.78, 10.25], [-5.34, 2.52, 12.04], [-7.12, 3.78, 12.04], [-3.56, 1.26, 12.04], [-7.12, 0.0, 13.82], [-5.34, 1.26, 13.82], [-5.34, 3.78, 13.82], [-5.34, 2.52, 15.6], [-7.12, 3.78, 15.6], [-7.12, 1.26, 15.6], [-7.12, 0.0, 17.38], [-5.34, 1.26, 17.38], [-5.34, 3.78, 17.38], [-5.34, 2.52, 19.16], [-7.12, 3.78, 19.16], [-7.12, 1.26, 19.16], [-7.12, 5.01, 20.98], [-5.37, 1.22, 21.02], [-5.36, 3.74, 20.82], [-5.31, 2.58, 22.64], [-6.57, 4.2, 22.9], [-7.29, 1.6, 22.75], [-7.13, 0.36, 24.45], [-5.34, 1.39, 24.27], [-4.63, 3.92, 25.12], [-10.69, 5.03, 6.9], [-1.78, 1.21, 6.65], [-1.78, 3.82, 6.64], [-1.78, 2.52, 8.3], [-10.69, 3.76, 8.47], [-3.56, 1.26, 8.47], [-3.56, 0.0, 10.32], [-1.78, 1.26, 10.25], [-1.78, 3.78, 10.25], [-1.78, 2.52, 12.04], [-3.56, 3.78, 12.04], [0.0, 1.26, 12.04], [-3.56, 0.0, 13.82], [-1.78, 1.26, 13.82], [-1.78, 3.78, 13.82], [-1.78, 2.52, 15.6], [-3.56, 3.78, 15.6], [-3.56, 1.26, 15.6], [-3.56, 0.0, 17.38], [-1.78, 1.26, 17.38], [-1.78, 3.78, 17.38], [-1.78, 2.52, 19.16], [-3.56, 3.78, 19.16], [-3.56, 1.26, 19.16], [-3.52, 0.0, 20.91], [-1.72, 1.04, 20.8], [-1.86, 3.58, 21.02], [-1.83, 2.8, 23.04], [-3.71, 3.98, 22.73], [-3.4, 1.49, 22.55], [-3.54, 0.35, 24.31], [-2.45, 1.93, 24.96], [-1.75, 4.43, 24.25], [-7.12, 5.03, 6.9], [-8.91, 1.21, 6.65], [-8.91, 3.82, 6.64], [-8.9, 2.52, 8.3], [-7.12, 3.76, 8.47], [-10.69, 1.26, 8.47], [-0.0, 0.0, 10.32], [-8.91, 1.26, 10.25], [-8.91, 3.78, 10.25], [-8.91, 2.52, 12.04], [0.0, 3.78, 12.04], [-7.12, 1.26, 12.04], [0.0, 0.0, 13.82], [-8.91, 1.26, 13.82], [-8.91, 3.78, 13.82], [-8.91, 2.52, 15.6], [0.0, 3.78, 15.6], [0.0, 1.26, 15.6], [0.0, 0.0, 17.38], [-8.91, 1.26, 17.38], [-8.91, 3.78, 17.38], [-8.91, 2.52, 19.16], [0.0, 3.78, 19.16], [0.0, 1.26, 19.16], [-0.08, 4.97, 20.9], [-9.05, 1.07, 21.05], [-8.73, 3.57, 21.06], [-9.14, 2.45, 22.82], [-10.68, 3.82, 22.68], [-0.19, 1.35, 23.13], [-10.48, 4.88, 24.65], [-8.99, 1.4, 24.91], [-8.71, 3.96, 24.24], [-8.52, 2.85, 38.08], [-10.15, 1.93, 37.46], [-1.67, 4.45, 37.18], [-1.51, 2.47, 37.26], [-8.86, 4.45, 36.77], [-0.11, 0.34, 36.2], [-9.96, 2.88, 35.67], [-1.09, 1.91, 35.12], [-8.44, 1.92, 34.73], [-8.47, 4.96, 34.71], [-10.51, 4.43, 34.31], [-1.63, 0.36, 33.74], [-0.81, 2.88, 33.21], [-7.98, 4.43, 32.66], [-10.01, 1.93, 32.24], [-10.04, 4.97, 32.24], [-1.38, 4.43, 31.82], [-8.53, 2.91, 31.28], [-2.37, 2.89, 30.72], [-9.57, 4.45, 30.2], [-0.88, 1.95, 29.74], [-0.92, 4.99, 29.78], [-8.29, 1.92, 29.4], [-10.07, 2.94, 28.78], [-9.31, 0.41, 28.34], [-0.45, 4.51, 27.68], [-2.28, 1.96, 27.01], [-7.81, 2.42, 27.38], [-9.77, 1.94, 26.89], [-0.56, 3.09, 26.23], [-3.17, 0.33, 38.08], [-4.81, 4.45, 37.46], [-7.01, 1.94, 37.18], [-6.85, 4.99, 37.26], [-3.52, 1.93, 36.77], [-5.45, 2.86, 36.2], [-4.62, 0.36, 35.67], [-6.44, 4.43, 35.12], [-3.1, 4.44, 34.73], [-3.13, 2.44, 34.71], [-5.16, 1.91, 34.31], [-6.98, 2.88, 33.74], [-6.16, 0.36, 33.21], [-2.64, 1.91, 32.66], [-4.67, 4.45, 32.24], [-4.7, 2.45, 32.24], [-6.71, 1.9, 31.83], [-3.19, 0.37, 31.26], [-7.74, 0.38, 30.78], [-4.18, 1.9, 30.16], [-6.24, 4.42, 29.82], [-6.22, 2.41, 29.81], [-2.92, 4.43, 29.3], [-4.76, 0.35, 28.84], [-3.84, 2.8, 28.17], [-5.85, 1.87, 27.75], [-7.8, 4.38, 27.52], [-2.52, 5.02, 27.24], [-4.7, 4.32, 26.97], [-6.45, 0.31, 26.48]], "largest_force_eV_per_A": 0.028}, "notes_on_the_results": {"warnings": ["The crystals have begun to react or mix, and the values include that. These atoms have lost at least half of their shortest bonds to their own crystal, and are bonded to the other: 1 O of HfO₂ (from Hf to Ta)."]}, "run_times": ["structure search with the learned potential PET-MAD and D3 (159 atoms): 410 s on 16 vCPUs (AMD EPYC).", "r²SCAN+rVV10 potentials and edges of a bulk crystal in our DFT code (3 atoms): 7 s on 16 vCPUs (Intel Xeon).", "HSE06 band edges of a bulk crystal in our DFT code (3 atoms): 8 s on 16 vCPUs (Intel Xeon).", "r²SCAN+rVV10 relaxation of a slab in our DFT code, 3 runs (60 to 159 atoms): 48 to 1,313 s each on 16 vCPUs (AMD EPYC, Intel Xeon).", "r²SCAN+rVV10 single point of a slab in our DFT code, 3 runs (60 to 159 atoms): 35 to 572 s each on 16 vCPUs (AMD EPYC)."]}